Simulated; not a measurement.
{"material": "C2/c Y₂MoO₆(100) on P2₁/m ZrS₃(001)", "family": "junctions of semiconductors and insulators", "design": {"substrate": "ZrS3", "film": "Y2MoO6", "fit": 1}, "method": "One abrupt interface between two stoichiometric slabs in vacuum, at 0 K, with the film strained to the substrate. Indices are on the axes of each space group's standard setting. Each crystal was relaxed beforehand in r²SCAN+rVV10 in VASP. The learned potential PET-MAD ranked its faces and endings, and with D3 chose the arrangement, and but for magnetic metals and some other magnets set the film's thinning and inner displacements and each slab's far face, which DFT holds as they are. r²SCAN+rVV10 in our DFT code (PAW, 480 eV, dipole correction) relaxed up to 6 Å on each side of the interface, and the same atoms of each slab alone, for up to three pairs of endings. The values are those of the pair with the highest work of separation less the cost of its two cuts, which is the potential's less what the bare slabs gain in DFT. Band edges are those of the unstrained bulk crystals in HSE06, plus any spin–orbit shift from r²SCAN in VASP, lined up by the atoms' potentials in each slab's middle, and followed to the interface along any field there.", "check_against_measurements": {"summary": "The valence offsets were compared with published measurements on 103 pairs, whatever face was measured, and the conduction offsets on 40, many of them derived from measured gaps. They were 0.91 and 0.93 eV off (root mean square). Half of the valence offsets were within 0.38 eV, but 19 missed by over 1 eV, and the worst by 3.9 eV. Sorted afterwards, those with a face that is said to be made neutral by a partly filled plane, or with a warning of a field, did no better than predicting no change, and those with a gap of over 6 eV were about 1.2 eV off. The work and the dipole are unchecked. About a fifth of the library was added after this comparison: most of its magnets, ordered alloys and semimetals, every crystal of over 24 atoms, and those with Pr, Nd or a noble gas.", "properties": {"valence offset": {"bar": "missed, with a mean error in a change of 0.92 eV, against a bar of 0.35 and 1.76 for predicting no change", "least_change_taken_as_resolved": "0.95 eV"}, "conduction offset": {"bar": "missed, with a mean error in a change of 0.70 eV, against a bar of 0.35 and 1.42 for predicting no change", "least_change_taken_as_resolved": "0.95 eV"}}}, "warnings": ["Only those faces of Y₂MoO₆ that have small cells were tried, so it may have one of lower energy.", "Nothing tests how far the two crystals would react in time, or whether this interface could be grown. Other faces, endings or oxygen contents can give very different values."], "substrate": {"formula": "ZrS3", "space_group": "P2_1/m", "lattice_lengths_A": [5.143, 3.637, 9.022], "face": "(001)", "cells_in_the_ending": 1, "outer_planes_before_relaxing": "S₂, Zr at 1.6 Å, S at 2.5 Å", "on_the_relaxed_bare_face": "each element's outermost atom lies at a depth of 0.0 Å for S and 1.6 Å for Zr", "hse06_gap_eV": 1.97, "r2scan_rvv10_gap_without_spin_orbit_coupling_eV": 1.43, "spin_orbit_coupling_included": true, "bare_ionisation_energy_eV": 6.61, "bare_electron_affinity_eV": 4.64}, "film": {"formula": "Y2MoO6", "space_group": "C2/c", "lattice_lengths_A": [16.307, 10.98, 5.335], "face": "(100)", "cells_in_the_ending": 1, "outer_planes_before_relaxing": "O₄, Y₂Mo₂ at 1.1 Å, O₄ at 2.1 Å, O₄ at 2.5 Å", "on_the_relaxed_bare_face": "each element's outermost atom lies at a depth of 0.0 Å for O, 1.1 Å for Mo and 1.2 Å for Y", "note": "The lattice lengths are the unstrained crystal's, and the bare levels the strained film's.", "hse06_gap_eV": 3.33, "r2scan_rvv10_gap_without_spin_orbit_coupling_eV": 2.3, "spin_orbit_coupling_included": true, "bare_ionisation_energy_eV": 6.73, "bare_electron_affinity_eV": 3.4}, "fit": "1 cell of Y₂MoO₆(100) on 3 of ZrS₃(001), with [001] along [100], in 56.1 Å² and 180 atoms; the film is strained by −0.6% and −3.6% in the plane and +1.7% along its normal", "values": {"valence_offset_eV": 0.07, "conduction_offset_eV": 1.44, "work_of_separation_J_per_m2": 0.36, "shortest_distance_across_A": 2.84, "interface_dipole_eV": 0.19, "alignment": "between types I and II, as the two valence edges are nearly level"}, "standard_errors": {}, "definitions": {"valence_offset_eV": "The film's valence edge less the substrate's.", "conduction_offset_eV": "The film's conduction edge less the substrate's.", "work_of_separation_J_per_m2": "The energy to part the interface into two relaxed slabs, with the film still strained.", "shortest_distance_across_A": "The shortest distance between an atom of the substrate and one of the film.", "interface_dipole_eV": "How far joining raises the film's levels against the substrate's, from where a common vacuum level puts them."}, "search": ["the learned potential PET-MAD, with D3's dispersion, relaxed 32 placings, and has a work of separation of 0.40 J/m² for this one", "ZrS₃ ends, before relaxing and in one cell of its face, in S₂, Zr at 1.6 Å, S at 2.5 Å", "Y₂MoO₆ ends, before relaxing and in one cell of its face, in O₄, Y₂Mo₂ at 1.1 Å, O₄ at 2.1 Å, O₄ at 2.5 Å"], "other_endings": [], "bonding": "shortest distance across 2.84 Å (O–S, the film's atom first); contacts within 1.17 times their covalent radii and 0.7 Å of both atoms' shortest: none", "structure": {"cell_A": [[0.0, 5.143, 0.0], [-10.91, 0.0, 0.0], [0.0, 0.0, 64.0]], "symbols": "S S Zr S S Zr S S S S Zr S S Zr S S S S Zr S S Zr S S S S Zr S S Zr S S S S Zr S S Zr S S S S Zr S S Zr S S S S Zr S S Zr S S S S Zr S S Zr S S S S Zr S S Zr S S O O O O Y Y Mo Mo O O O O O O O O Y Y Y Y O O O O O O O O Mo Mo Y Y O O O O O O O O Y Y Mo Mo O O O O O O O O Y Y Y Y O O O O O O O O Mo Mo Y Y O O O O O O O O Y Y Mo Mo O O O O O O O O Y Y Y Y O O O O O O O O Mo Mo Y Y O O O O", "substrate_atoms": 72, "positions_from_the_learned_potential_A": [[-6.36, 5.06, 7.35], [-6.37, 1.98, 7.35], [-4.55, 0.95, 8.92], [-4.55, 3.52, 9.84], [-6.37, 0.94, 10.79], [-6.36, 3.52, 11.7], [-4.55, 2.47, 13.26], [-4.55, 4.54, 13.28], [-6.36, 1.09, 16.3], [-6.36, 3.15, 16.32], [-4.55, 2.11, 17.88], [-4.55, 4.68, 18.78], [-6.36, 2.11, 19.75], [-6.36, 4.68, 20.65], [-4.55, 3.64, 22.21], [-4.55, 0.56, 22.23], [-6.36, 2.25, 25.25], [-6.36, 4.31, 25.26], [-4.55, 3.27, 26.82], [-4.57, 0.7, 27.72], [-6.37, 3.27, 28.7], [-6.35, 0.71, 29.61], [-4.54, 4.86, 31.14], [-4.52, 1.77, 31.05], [-2.73, 5.06, 7.35], [-2.73, 1.98, 7.35], [-0.91, 0.95, 8.92], [-0.91, 3.52, 9.84], [-2.73, 0.94, 10.79], [-2.73, 3.52, 11.7], [-0.91, 2.47, 13.26], [-0.91, 4.54, 13.28], [-2.73, 1.09, 16.3], [-2.73, 3.15, 16.32], [-0.91, 2.11, 17.88], [-0.91, 4.68, 18.78], [-2.73, 2.11, 19.75], [-2.73, 4.68, 20.65], [-0.91, 3.64, 22.21], [-0.91, 0.56, 22.23], [-2.73, 2.25, 25.25], [-2.73, 4.31, 25.26], [-0.91, 3.27, 26.82], [-0.88, 0.72, 27.72], [-2.72, 3.28, 28.67], [-2.73, 0.71, 29.56], [-0.95, 4.71, 30.99], [-0.89, 1.61, 31.27], [-10.0, 5.06, 7.35], [-10.01, 1.98, 7.35], [-8.18, 0.95, 8.92], [-8.18, 3.52, 9.84], [-10.0, 0.94, 10.79], [-10.0, 3.52, 11.7], [-8.18, 2.47, 13.26], [-8.18, 4.54, 13.28], [-10.0, 1.09, 16.3], [-10.0, 3.15, 16.32], [-8.18, 2.11, 17.88], [-8.18, 4.68, 18.78], [-10.0, 2.11, 19.75], [-10.0, 4.68, 20.65], [-8.18, 3.64, 22.21], [-8.18, 0.56, 22.23], [-10.0, 2.25, 25.25], [-10.0, 4.31, 25.26], [-8.18, 3.27, 26.82], [-8.18, 0.69, 27.76], [-9.99, 3.26, 28.7], [-10.02, 0.69, 29.61], [-8.17, 4.85, 31.36], [-8.21, 1.78, 31.2], [-2.89, 4.29, 56.65], [-3.59, 1.72, 56.65], [-0.72, 0.94, 56.63], [-5.77, 3.51, 56.63], [-10.2, 2.3, 55.44], [-7.19, 4.87, 55.44], [-1.87, 0.02, 55.61], [-4.62, 2.59, 55.61], [-0.86, 3.86, 54.81], [-5.61, 1.28, 54.8], [-8.88, 3.78, 54.59], [-8.51, 1.21, 54.59], [-2.84, 0.77, 54.25], [-3.64, 3.34, 54.26], [-0.3, 1.34, 53.94], [-6.18, 3.91, 53.95], [-7.51, 2.45, 52.98], [-9.88, 5.03, 52.98], [-1.84, 2.51, 53.0], [-4.64, 5.08, 53.0], [-6.12, 1.15, 51.84], [-0.37, 3.74, 51.83], [-3.57, 1.64, 51.7], [-2.91, 4.21, 51.71], [-8.5, 3.79, 51.58], [-8.9, 1.22, 51.58], [-5.64, 3.67, 51.3], [-0.84, 1.11, 51.29], [-4.77, 2.29, 50.54], [-1.72, 4.87, 50.55], [-7.42, 0.06, 50.33], [-9.98, 2.63, 50.33], [-5.5, 1.09, 49.38], [-1.02, 3.68, 49.38], [-3.78, 3.09, 49.27], [-2.7, 0.52, 49.27], [-8.16, 1.77, 48.81], [-9.24, 4.33, 48.81], [-6.44, 3.76, 48.71], [-0.01, 1.18, 48.71], [-4.53, 4.79, 47.75], [-1.96, 2.22, 47.76], [-7.17, 2.57, 47.55], [-10.22, 5.13, 47.54], [-6.31, 1.19, 46.79], [-0.2, 3.75, 46.79], [-3.45, 1.06, 46.54], [-3.04, 3.62, 46.54], [-8.36, 3.19, 46.36], [-9.04, 0.63, 46.37], [-5.83, 3.71, 46.26], [-0.67, 1.14, 46.26], [-2.07, 4.94, 45.11], [-4.42, 2.38, 45.11], [-7.23, 4.95, 45.1], [-10.17, 2.37, 45.1], [-0.66, 3.61, 43.95], [-5.83, 1.05, 43.94], [-9.04, 4.12, 43.85], [-8.36, 1.54, 43.85], [-3.04, 1.12, 43.67], [-3.45, 3.69, 43.67], [-0.18, 0.98, 43.42], [-6.3, 3.58, 43.42], [-10.23, 4.75, 42.66], [-7.18, 2.18, 42.68], [-1.96, 2.52, 42.45], [-4.53, 5.1, 42.46], [-0.04, 3.55, 41.5], [-6.47, 1.0, 41.5], [-9.24, 0.41, 41.4], [-8.16, 2.98, 41.4], [-2.71, 4.23, 40.94], [-3.78, 1.65, 40.93], [-0.99, 1.08, 40.84], [-5.47, 3.64, 40.83], [-9.98, 2.11, 39.88], [-7.42, 4.68, 39.88], [-1.72, 5.03, 39.67], [-4.77, 2.45, 39.66], [-0.87, 3.62, 38.97], [-5.63, 1.04, 38.97], [-8.91, 3.53, 38.63], [-8.49, 0.96, 38.63], [-2.91, 0.53, 38.51], [-3.58, 3.1, 38.5], [-0.36, 0.99, 38.38], [-6.13, 3.57, 38.38], [-7.52, 2.3, 37.2], [-9.88, 4.87, 37.21], [-1.82, 2.24, 37.24], [-4.67, 4.82, 37.23], [-6.18, 0.87, 36.23], [-0.28, 3.4, 36.26], [-3.62, 1.39, 35.99], [-2.86, 3.97, 36.01], [-8.5, 3.54, 35.59], [-8.87, 0.97, 35.62], [-5.64, 3.5, 35.45], [-0.83, 0.9, 35.45], [-4.64, 2.17, 34.69], [-1.85, 4.72, 34.69], [-7.22, 5.03, 34.71], [-10.17, 2.44, 34.72], [-5.73, 1.25, 33.62], [-0.76, 3.78, 33.65], [-3.59, 3.0, 33.63], [-2.85, 0.43, 33.6]], "relaxed_positions_A": [[-6.36, 5.06, 7.35], [-6.37, 1.98, 7.35], [-4.55, 0.95, 8.92], [-4.55, 3.52, 9.84], [-6.37, 0.94, 10.79], [-6.36, 3.52, 11.7], [-4.55, 2.47, 13.26], [-4.55, 4.54, 13.28], [-6.36, 1.09, 16.3], [-6.36, 3.15, 16.32], [-4.55, 2.11, 17.88], [-4.55, 4.68, 18.78], [-6.36, 2.11, 19.75], [-6.36, 4.68, 20.65], [-4.55, 3.64, 22.21], [-4.55, 0.56, 22.23], [-6.36, 2.25, 25.25], [-6.36, 4.31, 25.26], [-4.55, 3.27, 26.82], [-4.56, 0.7, 27.7], [-6.37, 3.28, 28.7], [-6.34, 0.7, 29.6], [-4.54, 4.85, 31.16], [-4.53, 1.77, 31.05], [-2.73, 5.06, 7.35], [-2.73, 1.98, 7.35], [-0.91, 0.95, 8.92], [-0.91, 3.52, 9.84], [-2.73, 0.94, 10.79], [-2.73, 3.52, 11.7], [-0.91, 2.47, 13.26], [-0.91, 4.54, 13.28], [-2.73, 1.09, 16.3], [-2.73, 3.15, 16.32], [-0.91, 2.11, 17.88], [-0.91, 4.68, 18.78], [-2.73, 2.11, 19.75], [-2.73, 4.68, 20.65], [-0.91, 3.64, 22.21], [-0.91, 0.56, 22.23], [-2.73, 2.25, 25.25], [-2.73, 4.31, 25.26], [-0.91, 3.27, 26.82], [-0.89, 0.72, 27.71], [-2.73, 3.27, 28.68], [-2.73, 0.7, 29.57], [-0.94, 4.7, 30.98], [-0.88, 1.6, 31.29], [-10.0, 5.06, 7.35], [-10.01, 1.98, 7.35], [-8.18, 0.95, 8.92], [-8.18, 3.52, 9.84], [-10.0, 0.94, 10.79], [-10.0, 3.52, 11.7], [-8.18, 2.47, 13.26], [-8.18, 4.54, 13.28], [-10.0, 1.09, 16.3], [-10.0, 3.15, 16.32], [-8.18, 2.11, 17.88], [-8.18, 4.68, 18.78], [-10.0, 2.11, 19.75], [-10.0, 4.68, 20.65], [-8.18, 3.64, 22.21], [-8.18, 0.56, 22.23], [-10.0, 2.25, 25.25], [-10.0, 4.31, 25.26], [-8.18, 3.27, 26.82], [-8.18, 0.69, 27.75], [-9.99, 3.26, 28.7], [-10.02, 0.69, 29.6], [-8.18, 4.87, 31.35], [-8.19, 1.8, 31.15], [-2.89, 4.29, 56.67], [-3.59, 1.72, 56.66], [-0.72, 0.94, 56.64], [-5.77, 3.5, 56.65], [-10.21, 2.3, 55.45], [-7.19, 4.87, 55.45], [-1.87, 0.02, 55.62], [-4.62, 2.59, 55.62], [-0.86, 3.86, 54.82], [-5.62, 1.28, 54.82], [-8.88, 3.78, 54.61], [-8.51, 1.21, 54.61], [-2.85, 0.77, 54.27], [-3.64, 3.34, 54.27], [-0.3, 1.34, 53.96], [-6.19, 3.91, 53.96], [-7.51, 2.45, 53.0], [-9.89, 5.03, 53.0], [-1.85, 2.51, 53.01], [-4.64, 5.08, 53.01], [-6.12, 1.15, 51.85], [-0.37, 3.74, 51.85], [-3.58, 1.64, 51.71], [-2.92, 4.21, 51.73], [-8.5, 3.79, 51.59], [-8.9, 1.22, 51.59], [-5.64, 3.67, 51.31], [-0.84, 1.11, 51.31], [-4.77, 2.28, 50.55], [-1.72, 4.87, 50.57], [-7.42, 0.06, 50.35], [-9.98, 2.63, 50.35], [-5.5, 1.09, 49.39], [-1.02, 3.68, 49.39], [-3.78, 3.09, 49.29], [-2.7, 0.52, 49.29], [-8.16, 1.77, 48.83], [-9.24, 4.33, 48.82], [-6.44, 3.76, 48.73], [-0.01, 1.18, 48.72], [-4.53, 4.79, 47.77], [-1.96, 2.22, 47.77], [-7.17, 2.57, 47.56], [-10.23, 5.13, 47.55], [-6.31, 1.19, 46.8], [-0.2, 3.75, 46.8], [-3.45, 1.06, 46.56], [-3.04, 3.62, 46.56], [-8.36, 3.19, 46.37], [-9.04, 0.63, 46.38], [-5.83, 3.71, 46.28], [-0.67, 1.13, 46.28], [-2.07, 4.94, 45.12], [-4.42, 2.37, 45.12], [-7.24, 4.95, 45.12], [-10.17, 2.37, 45.12], [-0.66, 3.61, 43.96], [-5.83, 1.05, 43.96], [-9.05, 4.12, 43.86], [-8.37, 1.53, 43.86], [-3.04, 1.12, 43.68], [-3.45, 3.69, 43.68], [-0.19, 0.98, 43.44], [-6.3, 3.57, 43.43], [-10.23, 4.75, 42.68], [-7.18, 2.18, 42.69], [-1.96, 2.52, 42.47], [-4.53, 5.09, 42.47], [-0.04, 3.55, 41.51], [-6.48, 0.99, 41.51], [-9.24, 0.41, 41.41], [-8.16, 2.98, 41.41], [-2.71, 4.23, 40.95], [-3.78, 1.65, 40.95], [-0.99, 1.08, 40.85], [-5.47, 3.64, 40.85], [-9.98, 2.11, 39.89], [-7.42, 4.68, 39.89], [-1.72, 5.03, 39.68], [-4.77, 2.45, 39.68], [-0.86, 3.63, 38.98], [-5.64, 1.05, 38.97], [-8.91, 3.53, 38.65], [-8.49, 0.96, 38.64], [-2.92, 0.54, 38.53], [-3.58, 3.11, 38.52], [-0.37, 1.0, 38.4], [-6.12, 3.57, 38.4], [-7.52, 2.3, 37.23], [-9.88, 4.88, 37.23], [-1.83, 2.24, 37.25], [-4.66, 4.82, 37.25], [-6.16, 0.89, 36.24], [-0.31, 3.43, 36.27], [-3.61, 1.39, 36.01], [-2.87, 3.97, 36.02], [-8.52, 3.57, 35.64], [-8.87, 0.99, 35.64], [-5.65, 3.51, 35.47], [-0.84, 0.92, 35.47], [-4.66, 2.16, 34.72], [-1.84, 4.72, 34.71], [-7.22, 5.04, 34.74], [-10.18, 2.46, 34.77], [-5.75, 1.25, 33.63], [-0.73, 3.8, 33.67], [-3.61, 2.98, 33.65], [-2.84, 0.4, 33.61]], "largest_force_eV_per_A": 0.037}, "run_times": ["structure search with the learned potential PET-MAD and D3 (180 atoms): 579 s on 16 vCPUs (AMD EPYC).", "r²SCAN+rVV10 potentials and edges of a bulk crystal in our DFT code, 2 runs (8 to 36 atoms): 8 to 29 s each on 16 vCPUs (AMD EPYC, Intel Xeon).", "HSE06 band edges of a bulk crystal in our DFT code (8 atoms): 9 s on 16 vCPUs (AMD EPYC).", "HSE06 band edges of a bulk crystal in our DFT code (36 atoms): 14 s on 60 vCPUs (AMD EPYC).", "r²SCAN+rVV10 relaxation of a slab in our DFT code, 3 runs (72 to 180 atoms): 36 to 658 s each on 16 vCPUs (AMD EPYC, Intel Xeon).", "r²SCAN+rVV10 single point of a slab in our DFT code, 3 runs (72 to 180 atoms): 28 to 260 s each on 16 vCPUs (Intel Xeon)."]}